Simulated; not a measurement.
{"material": "amorphous Sr₆₀Si₃₅Al₅ oxynitride with 16% N", "family": "silicate, aluminate and oxynitride glasses", "design": {"Al": 5, "Mg": 0, "Sr": 60, "La": 0, "Y": 0, "Sc": 0, "Ta": 0, "Ti": 0, "nitrogen": 16}, "nominal_atomic_percent": {"Sr": 26.39, "Si": 15.4, "Al": 2.2, "O": 47.05, "N": 8.96}, "method": "One small cell of this glass, which a learned potential quenched from the melt. r²SCAN in the DFT code relaxed the atoms without spin, in a cell whose volume the potential had set, and HSE06 was run on the result. A gap lies between a cell's highest filled and lowest empty levels at Γ, so tail and defect states count. The formation energy is from the elements' crystals and O₂ and N₂ molecules, with no correction. The quench is many orders of magnitude faster than any real melt's, and the glass has no hydrogen or pores, so a deposited film may be denser or lighter. This composition may crystallise, unmix or lose nitrogen when it is really melted.", "check_against_measurements": "None of these values has been checked against measurements.", "atoms_in_the_cell": {"Al": 1, "N": 7, "O": 38, "Si": 13, "Sr": 21}, "shows_crystalline_order": false, "formation_energy_ev_per_atom": -2.829, "r2scan_gap_ev": 2.571, "hse06_gap_ev": 3.447, "relaxation": {"converged": true, "steps": 9, "energy_change_ev": -0.142, "largest_force_left_ev_per_angstrom": 0.041}, "structure_from_the_learned_potential": {"cubic_cell_side_angstrom": 10.805, "positions_angstrom": {"Al": [[0.209, 2.363, 5.303]], "N": [[7.326, 10.671, 8.702], [6.347, 10.707, 6.104], [9.986, 3.759, 3.011], [7.37, 2.527, 3.006], [4.975, 6.904, 2.116], [4.995, 4.336, 3.279], [0.557, 8.793, 3.129]], "O": [[3.622, 4.847, 7.067], [1.495, 6.705, 1.519], [10.002, 6.914, 4.667], [6.179, 2.177, 7.673], [7.053, 4.63, 1.35], [0.696, 6.924, 7.583], [9.946, 4.57, 9.284], [5.152, 7.526, 7.894], [8.722, 10.77, 0.264], [9.345, 1.859, 4.809], [1.785, 9.247, 8.273], [1.054, 1.856, 3.795], [0.13, 1.777, 1.305], [5.35, 5.006, 9.042], [7.497, 6.375, 8.215], [5.169, 2.555, 1.366], [6.018, 6.511, 4.677], [7.327, 2.099, 10.363], [0.435, 3.978, 5.916], [3.012, 3.683, 9.458], [0.56, 1.311, 6.649], [9.158, 9.408, 4.723], [7.477, 8.091, 1.589], [4.008, 9.501, 5.395], [5.194, 9.294, 0.877], [3.379, 6.421, 4.192], [10.479, 8.283, 0.416], [5.089, 10.8, 3.445], [1.822, 3.736, 2.17], [9.95, 9.081, 8.168], [4.586, 0.171, 8.384], [2.019, 9.282, 0.887], [8.102, 4.231, 5.089], [3.068, 6.274, 9.41], [4.177, 1.444, 5.372], [9.553, 1.52, 9.051], [0.67, 8.889, 5.884], [6.046, 7.242, 10.338]], "Si": [[0.884, 8.248, 1.54], [5.003, 0.02, 5.075], [5.937, 7.85, 1.142], [4.873, 6.038, 3.586], [0.528, 2.808, 2.509], [6.192, 3.566, 2.258], [8.639, 3.137, 3.976], [0.509, 8.528, 7.519], [3.661, 4.954, 8.659], [8.213, 0.85, 9.754], [6.013, 6.546, 8.844], [10.487, 8.475, 4.542], [6.078, 0.497, 7.688]], "Sr": [[8.325, 8.506, 10.028], [1.092, 5.565, 3.752], [5.499, 3.611, 5.73], [7.751, 3.773, 8.581], [6.747, 8.256, 6.134], [3.476, 5.144, 0.999], [6.549, 0.421, 1.636], [3.534, 2.12, 3.139], [2.593, 0.154, 6.742], [9.647, 5.61, 6.654], [3.842, 8.874, 9.698], [7.997, 6.198, 3.127], [0.64, 6.333, 9.955], [9.061, 3.424, 0.659], [0.761, 3.111, 8.275], [9.819, 0.083, 2.827], [0.34, 10.56, 10.267], [3.145, 7.197, 6.471], [4.869, 2.19, 9.808], [3.497, 8.873, 2.923], [9.083, 0.179, 6.705]]}}, "structure_relaxed_by_dft": {"cubic_cell_side_angstrom": 10.805, "positions_angstrom": {"Al": [[0.228, 2.37, 5.327]], "N": [[7.297, 10.613, 8.702], [6.352, 10.746, 6.093], [10.043, 3.758, 3.004], [7.445, 2.518, 2.931], [4.996, 6.931, 2.144], [5.122, 4.357, 3.296], [0.529, 8.76, 3.099]], "O": [[3.673, 4.868, 7.069], [1.508, 6.711, 1.486], [9.947, 6.931, 4.671], [6.211, 2.182, 7.732], [7.073, 4.615, 1.263], [0.67, 6.886, 7.548], [9.912, 4.554, 9.289], [5.128, 7.539, 7.893], [8.756, 10.745, 0.249], [9.368, 1.884, 4.813], [1.73, 9.218, 8.287], [1.089, 1.869, 3.823], [0.225, 1.763, 1.312], [5.328, 5.042, 9.095], [7.474, 6.395, 8.275], [5.177, 2.566, 1.37], [6.009, 6.585, 4.699], [7.293, 2.015, 10.401], [0.412, 3.981, 5.957], [3.005, 3.675, 9.425], [0.554, 1.308, 6.671], [9.201, 9.469, 4.725], [7.447, 8.15, 1.565], [4.04, 9.487, 5.393], [5.126, 9.319, 0.89], [3.373, 6.368, 4.163], [10.482, 8.258, 0.381], [5.064, 0.027, 3.449], [1.883, 3.742, 2.18], [9.907, 9.034, 8.095], [4.554, 0.194, 8.367], [2.001, 9.293, 0.86], [8.105, 4.253, 5.017], [3.044, 6.276, 9.401], [4.156, 1.435, 5.412], [9.514, 1.498, 9.049], [0.706, 8.846, 5.857], [5.988, 7.302, 10.341]], "Si": [[0.89, 8.24, 1.508], [4.994, 0.033, 5.08], [5.906, 7.901, 1.151], [4.896, 6.046, 3.607], [0.594, 2.809, 2.516], [6.246, 3.56, 2.215], [8.674, 3.137, 3.946], [0.492, 8.489, 7.486], [3.658, 4.963, 8.66], [8.188, 0.802, 9.747], [5.978, 6.581, 8.868], [10.475, 8.476, 4.535], [6.073, 0.498, 7.69]], "Sr": [[8.319, 8.48, 10.025], [1.062, 5.575, 3.747], [5.601, 3.593, 5.741], [7.658, 3.856, 8.799], [6.758, 8.296, 6.181], [3.508, 5.181, 1.016], [6.559, 0.386, 1.662], [3.579, 2.177, 3.196], [2.561, 0.104, 6.704], [9.59, 5.575, 6.632], [3.811, 8.867, 9.69], [7.953, 6.226, 3.083], [0.624, 6.316, 9.931], [9.099, 3.299, 0.693], [0.71, 3.085, 8.299], [9.848, 0.104, 2.834], [0.321, 10.505, 10.211], [3.179, 7.177, 6.425], [4.858, 2.164, 9.829], [3.507, 8.884, 2.935], [9.062, 0.222, 6.698]]}}, "run_times": ["a learned potential's quench at 7 K/ps in LAMMPS, 4 melts to a run, 4 runs (398 to 400 atoms): 2,754 to 3,419 s each on 4 vCPUs (AMD EPYC).", "a learned potential's quench of 6 small cells in LAMMPS (80 atoms): 174 s on 4 vCPUs (AMD EPYC).", "r²SCAN relaxation, 6 runs (79 to 84 atoms): 22 to 82 s each on 16 vCPUs (AMD EPYC, Intel Xeon).", "r²SCAN single point, 6 runs (79 to 84 atoms): 11 to 35 s each on 16 vCPUs (Intel Xeon).", "HSE06 single point, 6 runs (79 to 84 atoms): 25 to 48 s each on 16 vCPUs (Intel Xeon)."]}